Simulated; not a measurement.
{"series": "Wet etching by H₃O⁺ (hydrolysis), with 1 further water molecule: SiF₃ bound to N", "what_changes": "the group that leaves", "about": "These values are gathered from the members' own records, and the series may have further members that aren't given here. A pair of members is compared in the methods that have both. The methods disagree on it if two put it in opposite orders, each by more than any stated margin, and it's otherwise too close to tell if one is within that margin. Signs are counted likewise. A percentage is null where the mean size is within the margin. Agreement between methods doesn't show that they're right.", "quantities": [{"quantity": "the free-energy barrier at 25 °C, in kJ/mol, as the largest rise from the separate reactants, their complex or an intermediate", "methods_and_checks": ["Each cluster is a free molecule, whose name gives the bond that breaks after a dash, or as atoms 1 and 2 of its SMILES, and one step's rate isn't a film's etch rate. The functionals' values are def2-TZVPD single points by PySCF 2.15.1, in SMD water unless another continuum is named, on B3LYP-D4's structures, which a learned potential proposed, and with B3LYP-D4's vibrations. Any CCSD(T) is Psi4 1.11's DLPNO, with MP2's correction to the basis limit and ωB97M-V's solvation. The separate reactants are the cluster alone, and the etchant with its waters, each at 1 mol/L but for water, which is pure. Every method's barrier is along the path whose top is the lowest found by ωB97M-V, though it may start from a minimum beside that path, and every method's highest free energy is on that same path, which needn't be the lowest by the other methods. These calculations missed their check against measurements. ωB97M-V's barriers are 13 kJ/mol (17%) off on average for molecules in water, and order 49 of 53 clearly different pairs rightly, but its differences are about as far off as the measured ones are large. Against films' etch rates it's 27 kJ/mol (30%) off for Si, Ge and their compounds, and 44 (54%) too low for metals' oxides. It orders only 24 of 35 clear pairs of films rightly, and wrongly makes nitride faster than silica in dilute HF, and Ge slower than Si in H₂O₂.", "The continuum alone hydrates a small ion too weakly, so with few waters the separate reactants lie too high, by tens of kJ/mol where there are none, and the levels above them are too low. The barrier can still be much higher, with so little water to carry a proton or hydrate the group that leaves.", "Water's own path also runs in such a bath, so a barrier above water's doesn't mean that this etchant slows the step."], "members": [{"member": "SiF₃–NHSiH₃", "note": "Associative.", "ωB97M-V": 54.7, "PBE0-D3(BJ)": 55.3, "r²SCAN-D4": 57.2, "LC-ωPBE-D3(BJ)": 56.7, "CCSD(T)": 51.8, "ωB97M-V in C-PCM": 51.0}, {"member": "SiF₃–N(SiH₃)₂", "note": "Associative.", "ωB97M-V": 86.5, "PBE0-D3(BJ)": 93.7, "r²SCAN-D4": 93.0, "LC-ωPBE-D3(BJ)": 90.6, "CCSD(T)": 93.4}]}, {"quantity": "the path's highest free energy above the separate reactants at 25 °C, in kJ/mol", "methods_and_checks": ["Each cluster is a free molecule, whose name gives the bond that breaks after a dash, or as atoms 1 and 2 of its SMILES, and one step's rate isn't a film's etch rate. The functionals' values are def2-TZVPD single points by PySCF 2.15.1, in SMD water unless another continuum is named, on B3LYP-D4's structures, which a learned potential proposed, and with B3LYP-D4's vibrations. Any CCSD(T) is Psi4 1.11's DLPNO, with MP2's correction to the basis limit and ωB97M-V's solvation. The separate reactants are the cluster alone, and the etchant with its waters, each at 1 mol/L but for water, which is pure. Every method's barrier is along the path whose top is the lowest found by ωB97M-V, though it may start from a minimum beside that path, and every method's highest free energy is on that same path, which needn't be the lowest by the other methods. These calculations missed their check against measurements. ωB97M-V's barriers are 13 kJ/mol (17%) off on average for molecules in water, and order 49 of 53 clearly different pairs rightly, but its differences are about as far off as the measured ones are large. Against films' etch rates it's 27 kJ/mol (30%) off for Si, Ge and their compounds, and 44 (54%) too low for metals' oxides. It orders only 24 of 35 clear pairs of films rightly, and wrongly makes nitride faster than silica in dilute HF, and Ge slower than Si in H₂O₂.", "The continuum alone hydrates a small ion too weakly, so with few waters the separate reactants lie too high, by tens of kJ/mol where there are none, and the levels above them are too low. The barrier can still be much higher, with so little water to carry a proton or hydrate the group that leaves.", "Water's own path also runs in such a bath, so a barrier above water's doesn't mean that this etchant slows the step."], "members": [{"member": "SiF₃–NHSiH₃", "ωB97M-V": 54.7, "PBE0-D3(BJ)": 55.3, "r²SCAN-D4": 57.2, "LC-ωPBE-D3(BJ)": 56.7, "CCSD(T)": 51.8, "ωB97M-V in C-PCM": 43.4}, {"member": "SiF₃–N(SiH₃)₂", "ωB97M-V": 86.5, "PBE0-D3(BJ)": 93.7, "r²SCAN-D4": 93.0, "LC-ωPBE-D3(BJ)": 90.6, "CCSD(T)": 93.4}]}]}